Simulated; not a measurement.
{"formula": "Fr2KGaCl6", "space_group": "Fm-3m", "property": "orbital make-up of the electronic states", "method": {"name": "r²SCAN+rVV10, with Löwdin's projections of the states", "program": "our DFT code", "known_error": "In our tests on 61 crystals, our DFT code and VASP agreed within 0.05 eV on a centre and 1 point on a share nine times in ten, but another choice of orbitals often changes a share by 10 to 60% of itself, and typically moves a centre by 0.1 eV, or by 0.3 for an early metal's d and 0.7 for a metal's p."}, "notes": ["Our DFT code projects the states on free atoms' orbitals, made orthogonal by Löwdin's method, and our own script averages over energy, so counts and shares are approximate.", "A shell's centre is the mean energy of the middle 80% of its filled states, over all its element's atoms, and its marks are the means around their 10% and 90% points. Its count includes its share of the bonds, so a formally empty shell has one too.", "Energies are from the valence-band top, and states are counted down to −17 eV. A shell may have gaps between its marks, so its centre is a mean and needn't be a level. Weight in a distant band can pull a mark far out, and the centre too.", "The shares of the highest filled and the lowest empty state are means over any states that are degenerate with them. Those within 0.3 eV can differ, since a flatter band nearby can outweigh that state.", "The rest of the states lies in shells that aren't named, such as most elements' outer s, or in no orbital, as between the atoms. Most metals' empty p shells aren't projected on, so their neighbours' counts and shares take in part of that weight.", "The values leave out spin–orbit coupling.", "The remaining notes are on the crystal's structure and ground state.", "Nearly all the compounds of Fr from which the hull is built are copies of like elements' compounds, so a missing competing phase is likelier than usual.", "The gap of a halide in r²SCAN+rVV10 is typically 25 to 35% too narrow, by our tests."], "values": {"filled_shells": {"K 3p": {"electrons_per_atom": 6.0, "centre_eV": -11.3, "lower_mark_eV": -11.5, "upper_mark_eV": -11.2}, "Ga 4s": {"electrons_per_atom": 0.9, "centre_eV": -7.01, "lower_mark_eV": -14.3, "upper_mark_eV": -5.0}, "Ga 4p": {"electrons_per_atom": 1.6, "centre_eV": null, "lower_mark_eV": null, "upper_mark_eV": -2.6}, "Cl 3p": {"electrons_per_atom": 5.6, "centre_eV": -1.09, "lower_mark_eV": -3.2, "upper_mark_eV": -0.2}}, "shares_within_0.3_eV_of_the_valence_band_top_percent": {"Cl 3p": 99, "the rest": 1}, "shares_within_0.3_eV_of_the_conduction_band_bottom_percent": {"Ga 4s": 44, "Cl 3p": 30, "the rest": 26}, "shares_of_the_highest_filled_state_percent": {"Cl 3p": 100}, "shares_of_the_lowest_empty_state_percent": {"Ga 4s": 43, "Cl 3p": 26, "the rest": 31}}, "structure": {"cell": {"a": 10.657}, "sites": [["Fr", "8c", 0.25, 0.25, 0.25], ["K", "4a", 0, 0, 0], ["Ga", "4b", 0.5, 0.5, 0.5], ["Cl", "24e", 0.2774, 0, 0]], "relaxed_in": "r²SCAN+rVV10", "starting_structure": "a guess, made by putting other elements into another crystal's structure, with its cell estimated from like compounds, by learned potentials and a fit to DFT's volumes"}, "ground_state": {"method": "r²SCAN+rVV10", "program": "our DFT code", "energy_above_hull_meV_per_atom": 10, "magnetic_order": "none"}, "notes_on_the_results": {"notes": ["Part of Ga 4p lies far down, among the s bands, which pull its lower mark down to −13.6 eV, and can pull its centre too, which comes out at −7.36 eV, so neither is given as a value.", "The highest energy at which K 3p holds most of the states is −11.22 eV, and the next band begins 5.90 eV above that."]}, "run_times": {"this_property": ["Our DFT code, r²SCAN+rVV10 single point with density of states (10 atoms, 4×4×4 k-mesh, 9×9×9 k-mesh for the density of states): 14 s on 16 vCPUs (Intel Xeon)."]}}